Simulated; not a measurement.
{"subject": "The ideal tensile strength of the Σ17 (410)[001] symmetric tilt boundary of Cu (fcc)", "series": ["Tensile strength of grain boundaries in Cu (fcc): symmetric tilt about [001]", "Tensile strength of the Σ17 (410)[001] symmetric tilt boundary in fcc crystals"], "method": "Plane-wave PAW DFT in VASP 6.6.1 (our patched build, which its runs name), at 0 K, without vibrations or spin–orbit coupling. A periodic bicrystal is stretched along its boundaries' normal, with its width held at the bulk's and no shear strain, and its atoms are relaxed at each step. The strength is the highest normal stress on that path. r²SCAN, PBEsol and RPBE each have a path of their own, on their own lattice and with their own random shaking. The cell is too small for a crack or a dislocation to start locally, so this is an ideal strength, far above a real one. The cell has 54 sites, is 3.6 Å across at its narrowest, and has two equivalent boundaries about 12 Å apart. Their starting form was proposed by a search on potentials, relaxed by DFT in our DFT code, and scaled to VASP's lattice. Strains count from that clean cell's height. The steps are of 3% strain, until the stress has fallen by a fifth, or for three steps after its highest. A bicrystal goes on past such a fall while it has slid more than it has opened, and for up to six steps after its highest while its stress is rising again. Two more, of 1.5% and 0.75%, then start from the highest point so far, and from any earlier peak that it fell a fifth from. Each step's start is shaken by 0.02 Å, and relaxed without symmetry, by an optimiser of ours, to 0.008 eV/Å, or until its stress is 30% under the highest. So a stress that is marked as not fully relaxed shows only where we stopped, and might have fallen to nothing. No test for saddles follows, and the highest point usually lies slightly past an instability. The perfect crystal is stretched along the same direction, but unshaken and in its smallest cell, so no slip or longer wave can lower its strength. The datasets are Cu, the cutoff is 450 eV, and the Gaussian smearing is 0.15 eV. The bicrystal's mesh is 8×4×1. Stresses are corrected for the basis's own (Pulay) stress, which was found from the bulk's energies, and is +0.9 GPa in r²SCAN. The k-points that are listed for the lattice's runs are counted before the crystal's symmetry reduced them. The paths have no spin.", "known_errors": "In our tests, other shaking and a finer k-mesh changed 15 strengths of six boundaries by a median 2%, but one by over 10% (Cu with Bi), and moved Cu's stresses before the peak by up to 9% of its strength, and Al's by about 5%. Merely rerunning an Ir boundary that rearranges changed its strength by up to 12%. Doubling the cell's narrow side lowered the strength of Mo's Σ5 (310) by 11%, and made the Σ3 (111) of Mo and W give way sooner too, but didn't change that of NiAl's Σ5 (310). A second code, our DFT code, with the unstretched cell's height and shear relaxed, gave seven r²SCAN strengths from 5% lower to 0.5% higher. ", "lab_check": "Ideal strengths of grain boundaries have no lab check, as real ones fail from flaws at far lower stresses.", "the_perfect_crystal": {"strain_percent_and_stress_GPa": {"r²SCAN": [[0.0, 0.0], [3.0, 5.5], [6.0, 10.2], [9.0, 14.1], [12.0, 17.2], [15.0, 19.7], [18.0, 21.6], [21.0, 22.9], [24.0, 23.9], [27.0, 24.5], [30.0, 24.9], [33.0, 25.0], [33.75, 25.0], [34.5, 24.9], [36.0, 24.8], [39.0, 24.5], [42.0, 24.0]], "PBEsol": [[0.0, 0.0], [3.0, 5.8], [6.0, 10.6], [9.0, 14.6], [12.0, 17.8], [15.0, 20.4], [18.0, 22.3], [21.0, 23.7], [24.0, 24.7], [27.0, 25.4], [30.0, 25.9], [33.0, 26.0], [33.75, 26.0], [34.5, 26.0], [36.0, 25.9], [39.0, 25.6], [42.0, 25.2]], "RPBE": [[0.0, -0.1], [3.0, 4.2], [6.0, 7.8], [9.0, 10.8], [12.0, 13.2], [15.0, 15.0], [18.0, 16.4], [21.0, 17.5], [24.0, 18.2], [27.0, 18.7], [30.0, 19.0], [33.0, 19.0], [33.75, 19.0], [34.5, 19.0], [36.0, 18.9], [39.0, 18.6], [42.0, 18.2]]}, "strength_GPa": {"r²SCAN": 25.0, "PBEsol": 26.0, "RPBE": 19.0}, "r²SCAN_at_the_highest_stress": {"mean_sideways_stress_GPa": 16.3, "shear_stress_on_the_plane_GPa": 1.9}}, "the_boundary": {"strain_percent_and_stress_GPa": {"r²SCAN": [[0.0, -0.6], [3.0, 4.5], [6.0, 8.5], [9.0, 12.0], [12.0, 14.7], [12.75, 15.0], [13.5, 10.3, "not fully relaxed"], [15.0, 10.1, "not fully relaxed"]], "PBEsol": [[0.0, -0.5], [3.0, 4.8], [6.0, 9.4], [9.0, 12.6], [12.0, 15.5], [13.5, 16.6], [14.25, 16.3], [15.0, 11.0, "not fully relaxed"]], "RPBE": [[0.0, -0.6], [3.0, 3.3], [6.0, 6.4], [9.0, 9.0], [12.0, 11.1], [12.75, 11.3], [13.5, 10.8], [15.0, 7.4, "not fully relaxed"]]}, "strength_GPa": {"r²SCAN": 15.0, "PBEsol": 16.6, "RPBE": 11.3}, "r²SCAN_at_the_highest_stress": {"mean_sideways_stress_GPa": 10.5, "shear_stress_on_the_plane_GPa": 0.0}, "r²SCAN_structures": {"most_stretched_bond": {"atoms": "Cu–Cu", "length_A": {"at_0_percent": 2.98, "at_the_highest_stress": 4.19}, "its_nearer_atom_from_a_boundary_A": 0.0}, "roomiest_hole": {"at_0_percent": {"radius_to_the_nearest_nucleus_A": 2.0, "that_atom's_first_distance_from_a_boundary_A": 0}, "at_the_highest_stress": {"radius_to_the_nearest_nucleus_A": 2.2, "that_atom's_first_distance_from_a_boundary_A": 2}, "at_15_percent_not_fully_relaxed": {"radius_to_the_nearest_nucleus_A": 2.8, "that_atom's_first_distance_from_a_boundary_A": 1}}, "largest_sideways_slip_between_neighbours_A": {"at_the_highest_stress": 0.1, "at_15_percent_not_fully_relaxed": 1.1}}}, "result": {"strength_GPa": {"r²SCAN": 15.0, "PBEsol": 16.6, "RPBE": 11.3}, "change_from_the_perfect_crystal_percent": {"r²SCAN": -39.8, "PBEsol": -36.3, "RPBE": -40.8}, "agreement": "The methods span 32% of the highest strength. In r²SCAN, PBEsol and RPBE it's weaker than the perfect crystal."}, "structure": {"about": "The bicrystal at its highest stress, relaxed in r²SCAN, in Cartesian Å. Its boundaries began near 0.5 and 0.0 of its height.", "cell": [[3.583, 0.0, 0.0], [-1.791, 7.386, 0.0], [0.0, 0.0, 27.027]], "atoms": ["Cu 1.78 3.15 0.80", "Cu -0.01 4.92 0.08", "Cu 1.79 6.72 -0.02", "Cu -0.01 1.45 1.35", "Cu -0.01 7.08 1.80", "Cu 1.78 5.34 2.18", "Cu -0.01 3.64 2.65", "Cu 1.78 1.90 3.20", "Cu -0.01 0.15 3.67", "Cu -0.01 5.81 4.13", "Cu 1.79 4.09 4.59", "Cu 0.00 2.37 5.09", "Cu 1.79 0.64 5.56", "Cu 1.79 6.29 6.04", "Cu 0.00 4.56 6.51", "Cu 1.79 2.84 7.00", "Cu 0.00 1.11 7.47", "Cu 0.00 6.76 7.95", "Cu 1.79 5.03 8.43", "Cu 0.00 3.31 8.92", "Cu 1.80 1.59 9.38", "Cu 1.80 7.25 9.84", "Cu 0.01 5.50 10.31", "Cu 1.80 3.77 10.86", "Cu 0.01 2.07 11.34", "Cu 1.80 0.33 11.71", "Cu 1.80 5.95 12.16", "Cu 0.01 4.25 12.73", "Cu 1.80 2.48 13.43", "Cu 0.01 0.68 13.52", "Cu 1.81 5.84 14.79", "Cu 1.80 0.30 15.29", "Cu 0.01 2.07 15.69", "Cu 1.81 3.75 16.27", "Cu 0.01 5.49 16.70", "Cu 1.80 7.21 17.14", "Cu 1.80 1.57 17.62", "Cu 0.01 3.29 18.11", "Cu 1.80 5.03 18.60", "Cu 0.01 6.77 19.07", "Cu 0.01 1.10 19.54", "Cu 1.80 2.83 20.02", "Cu 0.01 4.56 20.50", "Cu 1.80 6.29 20.99", "Cu 1.80 0.63 21.46", "Cu 0.01 2.36 21.92", "Cu 1.80 4.10 22.42", "Cu 0.00 5.83 22.90", "Cu 0.00 0.18 23.39", "Cu 1.79 1.91 23.83", "Cu 0.00 3.64 24.25", "Cu 1.79 5.32 24.84", "Cu 0.00 7.09 25.24", "Cu 0.00 1.54 25.73"]}, "run_times": ["r²SCAN stresses of the perfect crystal, for its lattice, in VASP (1 atoms): 138 s on 16 vCPUs (AMD EPYC).", "PBEsol stresses of the perfect crystal, for its lattice, in VASP (1 atoms): 50 s on 16 vCPUs (AMD EPYC).", "RPBE stresses of the perfect crystal, for its lattice, in VASP (1 atoms): 86 s on 16 vCPUs (AMD EPYC).", "r²SCAN relaxation in VASP, 8 runs (54 atoms): 2,760 to 17,189 s each on 32 vCPUs (AMD EPYC, Intel Xeon).", "PBEsol relaxation in VASP, 8 runs (54 atoms): 940 to 5,021 s each on 32 vCPUs (AMD EPYC, Intel Xeon).", "RPBE relaxation in VASP, 8 runs (54 atoms): 1,060 to 6,571 s each on 32 vCPUs (AMD EPYC, Intel Xeon).", "r²SCAN relaxation in VASP, 17 runs (1 atoms): 97 to 256 s each on 16 vCPUs (AMD EPYC).", "PBEsol relaxation in VASP, 17 runs (1 atoms): 33 to 88 s each on 16 vCPUs (AMD EPYC, Intel Xeon).", "RPBE relaxation in VASP, 17 runs (1 atoms): 44 to 94 s each on 16 vCPUs (AMD EPYC, Intel Xeon)."]}